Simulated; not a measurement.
{"series": "A free film of a compound in the phase polar orthorhombic (Pca2₁) with (011) faces, 4 layers of cations thick, at its crystal's own lattice, with 3 × (H2O taken up) on each face of the cell, with 1 × (H⁺ taken off on the polarisation's positive face and H⁺ added on its negative one) in the cell", "what_changes": "the compound", "about": "These values are gathered from the members' own records, and the series may have further members that aren't given here. A pair of members is compared in the methods that have both. The methods disagree on it if two put it in opposite orders, each by more than any stated margin, and it's otherwise too close to tell if one is within that margin. Signs are counted likewise. A percentage is null where the mean size is within the margin. Agreement between methods doesn't show that they're right.", "quantities": [{"quantity": "the mean surface energy of its two faces, against free H2O at 0 K, in J/m²", "methods_and_checks": ["Single points, in VASP unless another code is named, on r²SCAN+rVV10 structures that the learned potential PET-MAD searched, at 0 K with static nuclei. One-shot HSE06 is HSE06's energy and levels on r²SCAN+rVV10's orbitals, without self-consistency. It hasn't been checked against measurements. A search with twice the effort, from another seed, found a lower form, by over 0.02 J/m², in 3 of 34 films with an ending or moved ions that keep their phase. The largest gain was 0.09 J/m², or 8% of their mean surface energy. The records give the forms so found, but a film with no such start may have missed as much."], "members": [{"member": "HfO2", "note": "The bare film that its change counts from is only metastable, 0.54 J/m² over one that has left the phase, in r²SCAN+rVV10. Some of its molecules are on no cation, and its levels depend on how those are turned, so they aren't compared.", "r²SCAN+rVV10": -0.106, "r²SCAN": -0.169, "PBEsol": -0.256, "LDA": -0.524, "one-shot HSE06": -0.083, "HSE06": -0.091}, {"member": "ZrO2", "note": "Some of its molecules are on no cation, and its levels depend on how those are turned, so they aren't compared.", "r²SCAN+rVV10": -0.132, "r²SCAN": -0.183, "PBEsol": -0.259, "LDA": -0.513, "one-shot HSE06": -0.088, "HSE06": -0.094}, {"member": "Hf0.5Zr0.5O2", "note": "The bare film that its change counts from lies on another cut of the crystal, so that change includes rearranging the film from one cut to the other. The bare film that its change counts from is only metastable, 0.52 J/m² over one that has left the phase, in r²SCAN+rVV10. Some of its molecules are on no cation, and its levels depend on how those are turned, so they aren't compared.", "r²SCAN+rVV10": -0.123, "r²SCAN": -0.179, "PBEsol": -0.26, "LDA": -0.521, "one-shot HSE06": -0.088, "HSE06": -0.096}], "agreement": {"margin": 0.02, "all methods": {"on_each_member's_sign": {"agree": 3, "disagree": 0}, "on_each_pair's_order": {"agree": 0, "disagree": 0, "too_close_to_tell": 3}}, "r²SCAN against r²SCAN+rVV10": {"on_each_member's_sign": {"agree": 3, "disagree": 0}, "on_each_pair's_order": {"agree": 0, "disagree": 0, "too_close_to_tell": 3}, "mean_difference": -0.0567, "mean_absolute_difference_as_percent_of_the_mean_size": 47.1, "mean_absolute_difference_in_changes_between_members_as_percent_of_their_mean_size": null}, "PBEsol against r²SCAN+rVV10": {"on_each_member's_sign": {"agree": 3, "disagree": 0}, "on_each_pair's_order": {"agree": 0, "disagree": 0, "too_close_to_tell": 3}, "mean_difference": -0.138, "mean_absolute_difference_as_percent_of_the_mean_size": 114.7, "mean_absolute_difference_in_changes_between_members_as_percent_of_their_mean_size": null}, "LDA against r²SCAN+rVV10": {"on_each_member's_sign": {"agree": 3, "disagree": 0}, "on_each_pair's_order": {"agree": 0, "disagree": 0, "too_close_to_tell": 3}, "mean_difference": -0.399, "mean_absolute_difference_as_percent_of_the_mean_size": 331.6, "mean_absolute_difference_in_changes_between_members_as_percent_of_their_mean_size": null}, "one-shot HSE06 against r²SCAN+rVV10": {"on_each_member's_sign": {"agree": 3, "disagree": 0}, "on_each_pair's_order": {"agree": 0, "disagree": 0, "too_close_to_tell": 3}, "mean_difference": 0.034, "mean_absolute_difference_as_percent_of_the_mean_size": 28.3, "mean_absolute_difference_in_changes_between_members_as_percent_of_their_mean_size": null}, "HSE06 against r²SCAN+rVV10": {"on_each_member's_sign": {"agree": 3, "disagree": 0}, "on_each_pair's_order": {"agree": 0, "disagree": 0, "too_close_to_tell": 3}, "mean_difference": 0.0267, "mean_absolute_difference_as_percent_of_the_mean_size": 22.2, "mean_absolute_difference_in_changes_between_members_as_percent_of_their_mean_size": null}}}, {"quantity": "the film's energy over the compound's usual crystal, against free H2O at 0 K, in meV per cation", "methods_and_checks": ["Single points, in VASP unless another code is named, on r²SCAN+rVV10 structures that the learned potential PET-MAD searched, at 0 K with static nuclei. One-shot HSE06 is HSE06's energy and levels on r²SCAN+rVV10's orbitals, without self-consistency. It hasn't been checked against measurements. A search with twice the effort, from another seed, found a lower form, by over 0.02 J/m², in 3 of 34 films with an ending or moved ions that keep their phase. The largest gain was 0.09 J/m², or 8% of their mean surface energy. The records give the forms so found, but a film with no such start may have missed as much."], "members": [{"member": "HfO2", "note": "The bare film that its change counts from is only metastable, 0.54 J/m² over one that has left the phase, in r²SCAN+rVV10. Some of its molecules are on no cation, and its levels depend on how those are turned, so they aren't compared.", "r²SCAN+rVV10": -16.6, "r²SCAN": -36.0, "PBEsol": -88.3, "LDA": -255.4, "one-shot HSE06": 23.5, "HSE06": 19.7}, {"member": "ZrO2", "note": "Some of its molecules are on no cation, and its levels depend on how those are turned, so they aren't compared.", "r²SCAN+rVV10": -43.4, "r²SCAN": -58.1, "PBEsol": -100.6, "LDA": -262.8, "one-shot HSE06": 10.4, "HSE06": 7.2}, {"member": "Hf0.5Zr0.5O2", "note": "The bare film that its change counts from lies on another cut of the crystal, so that change includes rearranging the film from one cut to the other. The bare film that its change counts from is only metastable, 0.52 J/m² over one that has left the phase, in r²SCAN+rVV10. Some of its molecules are on no cation, and its levels depend on how those are turned, so they aren't compared.", "r²SCAN+rVV10": -33.5, "r²SCAN": -50.3, "PBEsol": -96.6, "LDA": -261.2, "one-shot HSE06": 14.4, "HSE06": 10.4}], "agreement": {"margin": 3.0, "all methods": {"on_each_member's_sign": {"agree": 0, "disagree": 3}, "on_each_pair's_order": {"agree": 2, "disagree": 0, "too_close_to_tell": 1}}, "r²SCAN against r²SCAN+rVV10": {"on_each_member's_sign": {"agree": 3, "disagree": 0}, "on_each_pair's_order": {"agree": 3, "disagree": 0}, "mean_difference": -17.0, "mean_absolute_difference_as_percent_of_the_mean_size": 54.4, "mean_absolute_difference_in_changes_between_members_as_percent_of_their_mean_size": 17.5}, "PBEsol against r²SCAN+rVV10": {"on_each_member's_sign": {"agree": 3, "disagree": 0}, "on_each_pair's_order": {"agree": 3, "disagree": 0}, "mean_difference": -64.0, "mean_absolute_difference_as_percent_of_the_mean_size": 205.3, "mean_absolute_difference_in_changes_between_members_as_percent_of_their_mean_size": 54.1}, "LDA against r²SCAN+rVV10": {"on_each_member's_sign": {"agree": 3, "disagree": 0}, "on_each_pair's_order": {"agree": 2, "disagree": 0, "too_close_to_tell": 1}, "mean_difference": -229.0, "mean_absolute_difference_as_percent_of_the_mean_size": 733.6, "mean_absolute_difference_in_changes_between_members_as_percent_of_their_mean_size": 72.4}, "one-shot HSE06 against r²SCAN+rVV10": {"on_each_member's_sign": {"agree": 0, "disagree": 3}, "on_each_pair's_order": {"agree": 3, "disagree": 0}, "mean_difference": 47.3, "mean_absolute_difference_as_percent_of_the_mean_size": 151.7, "mean_absolute_difference_in_changes_between_members_as_percent_of_their_mean_size": 51.1}, "HSE06 against r²SCAN+rVV10": {"on_each_member's_sign": {"agree": 0, "disagree": 3}, "on_each_pair's_order": {"agree": 3, "disagree": 0}, "mean_difference": 43.6, "mean_absolute_difference_as_percent_of_the_mean_size": 139.9, "mean_absolute_difference_in_changes_between_members_as_percent_of_their_mean_size": 53.4}}}, {"quantity": "the energy of the change from the bare film, against free H2O at 0 K, in eV for the whole cell", "methods_and_checks": ["Single points, in VASP unless another code is named, on r²SCAN+rVV10 structures that the learned potential PET-MAD searched, at 0 K with static nuclei. One-shot HSE06 is HSE06's energy and levels on r²SCAN+rVV10's orbitals, without self-consistency. It hasn't been checked against measurements. A search with twice the effort, from another seed, found a lower form, by over 0.02 J/m², in 3 of 34 films with an ending or moved ions that keep their phase. The largest gain was 0.09 J/m², or 8% of their mean surface energy. The records give the forms so found, but a film with no such start may have missed as much."], "members": [{"member": "HfO2", "note": "The bare film that its change counts from is only metastable, 0.54 J/m² over one that has left the phase, in r²SCAN+rVV10. Some of its molecules are on no cation, and its levels depend on how those are turned, so they aren't compared.", "r²SCAN+rVV10": -10.344, "r²SCAN": -9.45, "PBEsol": -9.285, "LDA": -11.693, "one-shot HSE06": -8.354, "HSE06": -8.36}, {"member": "Hf0.5Zr0.5O2", "note": "The bare film that its change counts from lies on another cut of the crystal, so that change includes rearranging the film from one cut to the other. The bare film that its change counts from is only metastable, 0.52 J/m² over one that has left the phase, in r²SCAN+rVV10. Some of its molecules are on no cation, and its levels depend on how those are turned, so they aren't compared.", "r²SCAN+rVV10": -10.046, "r²SCAN": -9.159, "PBEsol": -9.027, "LDA": -11.42, "one-shot HSE06": -8.113, "HSE06": -8.136}], "agreement": {"margin": 0.03, "all methods": {"on_each_member's_sign": {"agree": 2, "disagree": 0}, "on_each_pair's_order": {"agree": 1, "disagree": 0}}, "r²SCAN against r²SCAN+rVV10": {"on_each_member's_sign": {"agree": 2, "disagree": 0}, "on_each_pair's_order": {"agree": 1, "disagree": 0}, "mean_difference": 0.89, "mean_absolute_difference_as_percent_of_the_mean_size": 8.7, "mean_absolute_difference_in_changes_between_members_as_percent_of_their_mean_size": 2.3}, "PBEsol against r²SCAN+rVV10": {"on_each_member's_sign": {"agree": 2, "disagree": 0}, "on_each_pair's_order": {"agree": 1, "disagree": 0}, "mean_difference": 1.04, "mean_absolute_difference_as_percent_of_the_mean_size": 10.2, "mean_absolute_difference_in_changes_between_members_as_percent_of_their_mean_size": 13.4}, "LDA against r²SCAN+rVV10": {"on_each_member's_sign": {"agree": 2, "disagree": 0}, "on_each_pair's_order": {"agree": 1, "disagree": 0}, "mean_difference": -1.36, "mean_absolute_difference_as_percent_of_the_mean_size": 13.4, "mean_absolute_difference_in_changes_between_members_as_percent_of_their_mean_size": 8.4}, "one-shot HSE06 against r²SCAN+rVV10": {"on_each_member's_sign": {"agree": 2, "disagree": 0}, "on_each_pair's_order": {"agree": 1, "disagree": 0}, "mean_difference": 1.96, "mean_absolute_difference_as_percent_of_the_mean_size": 19.2, "mean_absolute_difference_in_changes_between_members_as_percent_of_their_mean_size": 19.1}, "HSE06 against r²SCAN+rVV10": {"on_each_member's_sign": {"agree": 2, "disagree": 0}, "on_each_pair's_order": {"agree": 1, "disagree": 0}, "mean_difference": 1.95, "mean_absolute_difference_as_percent_of_the_mean_size": 19.1, "mean_absolute_difference_in_changes_between_members_as_percent_of_their_mean_size": 24.8}}}, {"quantity": "the mean surface stress, in N/m", "methods_and_checks": ["Single points, in VASP unless another code is named, on r²SCAN+rVV10 structures that the learned potential PET-MAD searched, at 0 K with static nuclei. One-shot HSE06 is HSE06's energy and levels on r²SCAN+rVV10's orbitals, without self-consistency. It hasn't been checked against measurements. A search with twice the effort, from another seed, found a lower form, by over 0.02 J/m², in 3 of 34 films with an ending or moved ions that keep their phase. The largest gain was 0.09 J/m², or 8% of their mean surface energy. The records give the forms so found, but a film with no such start may have missed as much."], "members": [{"member": "HfO2", "note": "The bare film that its change counts from is only metastable, 0.54 J/m² over one that has left the phase, in r²SCAN+rVV10. Some of its molecules are on no cation, and its levels depend on how those are turned, so they aren't compared.", "r²SCAN+rVV10": 0.03}, {"member": "ZrO2", "note": "Some of its molecules are on no cation, and its levels depend on how those are turned, so they aren't compared.", "r²SCAN+rVV10": 0.43}, {"member": "Hf0.5Zr0.5O2", "note": "The bare film that its change counts from lies on another cut of the crystal, so that change includes rearranging the film from one cut to the other. The bare film that its change counts from is only metastable, 0.52 J/m² over one that has left the phase, in r²SCAN+rVV10. Some of its molecules are on no cation, and its levels depend on how those are turned, so they aren't compared.", "r²SCAN+rVV10": 0.37}]}, {"quantity": "the polar shift in the film's middle, as a percentage of the crystal's", "methods_and_checks": ["Single points, in VASP unless another code is named, on r²SCAN+rVV10 structures that the learned potential PET-MAD searched, at 0 K with static nuclei. One-shot HSE06 is HSE06's energy and levels on r²SCAN+rVV10's orbitals, without self-consistency. It hasn't been checked against measurements. A search with twice the effort, from another seed, found a lower form, by over 0.02 J/m², in 3 of 34 films with an ending or moved ions that keep their phase. The largest gain was 0.09 J/m², or 8% of their mean surface energy. The records give the forms so found, but a film with no such start may have missed as much. With hydrogen on the faces, the levels depend on which of several nearly tied arrangements is lowest. In 33 of our first 94 watered films with several forms, those within 0.1 eV of each other differed by over 0.5 eV in the vacuum's step, and by up to 1.9 eV, or 30% of an ionisation energy."], "members": [{"member": "HfO2", "note": "The bare film that its change counts from is only metastable, 0.54 J/m² over one that has left the phase, in r²SCAN+rVV10. Some of its molecules are on no cation, and its levels depend on how those are turned, so they aren't compared.", "r²SCAN+rVV10": 110.0}, {"member": "ZrO2", "note": "Some of its molecules are on no cation, and its levels depend on how those are turned, so they aren't compared.", "r²SCAN+rVV10": 125.0}, {"member": "Hf0.5Zr0.5O2", "note": "The bare film that its change counts from lies on another cut of the crystal, so that change includes rearranging the film from one cut to the other. The bare film that its change counts from is only metastable, 0.52 J/m² over one that has left the phase, in r²SCAN+rVV10. Some of its molecules are on no cation, and its levels depend on how those are turned, so they aren't compared.", "r²SCAN+rVV10": 122.0}]}]}